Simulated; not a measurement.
{"formula": "Ca2Cu3In", "space_group": "Fmmm", "property": "plasma frequency and Fermi velocity", "method": {"name": "r²SCAN", "program": "The DFT code and BoltzTraP2 26.3.1", "known_error": "In our tests on 28 metals, its plasma frequencies missed the measured ones by 13% in the median and were mostly too high, most of all in the magnets Fe and FeSn, at 1.7 and 2.6 times the measured."}, "notes": ["BoltzTraP2 interpolated the bands from 15319 irreducible k-points. The sums over the Fermi surface are at 300 K, without spin–orbit coupling. The plasma frequency is Drude's, unscreened. All electrons are taken to have one mean free path λ, which isn't calculated. Correlations that make electrons heavier are left out."], "structure": {"cell": {"a": 7.865, "b": 8.743, "c": 15.083}, "sites": [["Ca", "8f", 0.25, 0.25, 0.25], ["Ca", "8g", 0.2404, 0, 0], ["Cu", "8i", 0, 0, 0.1608], ["Cu", "16m", 0, 0.2594, 0.4197], ["In", "8i", 0, 0, 0.3345]], "relaxed_in": "r²SCAN", "starting_structure": "a guess, made by putting other elements into a known structure and scaling its cell"}, "values": {"plasma_frequency_eV": 5.29, "rms_fermi_velocity_1e5_m_per_s": 6.36, "resistivity_times_mean_free_path_1e-16_ohm_m2": 12.1, "lowest_plasma_frequency_eV": 4.51, "highest_plasma_frequency_eV": 5.69, "resistivity_times_mean_free_path_along_best_axis_1e-16_ohm_m2": 10.7, "resistivity_times_mean_free_path_along_worst_axis_1e-16_ohm_m2": 16.3}, "ground_state": {"method": "r²SCAN", "program": "dft", "energy_above_hull_meV_per_atom": 144, "magnetic_order": "none"}, "notes_on_the_results": {"notes": ["The plasma frequency is 5.69 eV along c, 5.60 along b and 4.51 along a, with a root mean square of 5.29. On their own k-mesh, these sums have 0.57 states per eV and atom at the Fermi level.", "The resistivity times λ is 10.7 × 10⁻¹⁶ Ω m² along c, 10.7 along b and 16.3 along a, with a harmonic mean of 12.1."]}, "run_times": {"this_property": ["r²SCAN single point with band energies, 37 runs (12 atoms, 189 k-points): from 15 s (bands at 62 k-points) to 57 s (bands at 926 k-points) on 16 vCPUs, summing to 25 min.", "BoltzTraP2, band interpolation and Boltzmann transport, 5 runs (12 atoms, 7 bands): from 4 s (62 irreducible k-points) to 50 s (2,657 irreducible k-points) on 4 vCPUs (AMD EPYC), summing to 77 s.", "BoltzTraP2, band interpolation and Boltzmann transport, 2 runs (12 atoms, 7 bands): 2.9 min (7,406 irreducible k-points) and 15 min (15,319 irreducible k-points) on 32 vCPUs (Intel Xeon).", "Together these used 17 vCPU-hours."]}}